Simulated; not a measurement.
{"formula": "CsGaH2", "space_group": "Pnma", "property": "effective masses", "method": {"name": "r²SCAN without spin–orbit coupling or phonons, as the bare bands' conductivity masses, averaged over each edge's carriers at 300 K", "program": "The DFT code and BoltzTraP2 26.3.1", "known_error": "In our tests against HSE06 with spin–orbit coupling, r²SCAN's mean masses were 8% off for the electrons of 12 semiconductors and 13% off for the holes of nine, which were mostly too light."}, "notes": ["A carrier's mass is the harmonic mean over directions.", "The distance to the next band is the least at one k-point, among the states within 0.1 eV of the edge.", "Coordinates of k are in the reciprocal axes of the conventional cell.", "The remaining notes are on the crystal's structure and ground state.", "The gap in r²SCAN is typically 20 to 30% too narrow, by our tests."], "caution": "Some of these results are doubtful; see the notes after them.", "values": {"electron_mass_mₑ": 0.63, "electron_masses_by_direction_mₑ": {"along b": 0.46, "along c": 0.58, "along a": 1.1}, "electron_density_of_states_mass_mₑ": 1.3, "effective_density_of_conduction_states_at_300_K_per_cm3": 3.8e+19, "conduction_bottom_at": "near k = (0, 0.44, 0)", "distance_to_the_next_conduction_band_eV": 0.0, "hole_mass_mₑ": 0.27, "hole_masses_by_direction_mₑ": {"along b": 0.095, "along c": 2.8, "along a": 3.6}, "hole_density_of_states_mass_mₑ": 0.88, "effective_density_of_valence_states_at_300_K_per_cm3": 2.1e+19, "valence_top_at": "Γ", "distance_to_the_next_valence_band_eV": 0.09}, "structure": {"cell": {"a": 7.858, "b": 4.555, "c": 9.994}, "sites": [["Cs", "4c", 0.1213, 0.25, 0.1748], ["Ga", "4c", 0.0603, 0.25, 0.5302], ["H", "4c", 0.1015, 0.25, 0.6922], ["H", "4c", 0.261, 0.25, 0.4772]], "relaxed_in": "r²SCAN", "starting_structure": "a guess, made by putting other elements into another crystal's structure, and relaxing or resizing it with learned potentials"}, "ground_state": {"method": "r²SCAN", "program": "dft", "energy_above_hull_meV_per_atom": 0, "magnetic_order": "none"}, "notes_on_the_results": {"notes": ["HSE06 puts the conduction bottom at Γ, so the electrons' masses may differ from these."]}, "run_times": {"this_property": ["r²SCAN single point with band energies, 6 runs (16 atoms, 45 k-points): from 12 s (bands at 36 k-points) to 38 s (bands at 320 k-points) on 16 vCPUs (Intel Xeon), summing to 2.2 min.", "r²SCAN single point with band energies (16 atoms, 45 k-points, bands at 1 k-point): 13 s on 4 vCPUs (Intel Xeon).", "BoltzTraP2, band interpolation and Boltzmann transport (16 atoms, 6 bands, 703 irreducible k-points): 15 s on 4 vCPUs (AMD EPYC).", "Together these used 37 vCPU-minutes."]}}